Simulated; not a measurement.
{"material": "amorphous Si₈₅Mg₁₅ oxynitride with 33% N", "family": "silicate, aluminate and oxynitride glasses", "design": {"Al": 0, "Mg": 15, "Sr": 0, "La": 0, "Y": 0, "Sc": 0, "Ta": 0, "Ti": 0, "nitrogen": 33}, "nominal_atomic_percent": {"Si": 32.84, "Mg": 5.8, "O": 41.11, "N": 20.25}, "method": "One small cell of this glass, which a learned potential quenched from the melt. r²SCAN in the DFT code relaxed the atoms without spin, in a cell whose volume the potential had set, and HSE06 was run on the result. A gap lies between a cell's highest filled and lowest empty levels at Γ, so tail and defect states count. The formation energy is from the elements' crystals and O₂ and N₂ molecules, with no correction. The quench is many orders of magnitude faster than any real melt's, and the glass has no hydrogen or pores, so a deposited film may be denser or lighter. This composition may crystallise, unmix or lose nitrogen when it is really melted.", "check_against_measurements": "None of these values has been checked against measurements.", "atoms_in_the_cell": {"Mg": 5, "N": 16, "O": 33, "Si": 26}, "shows_crystalline_order": false, "formation_energy_ev_per_atom": -2.207, "r2scan_gap_ev": 3.437, "hse06_gap_ev": 4.395, "relaxation": {"converged": true, "steps": 7, "energy_change_ev": -0.096, "largest_force_left_ev_per_angstrom": 0.048}, "structure_from_the_learned_potential": {"cubic_cell_side_angstrom": 10.025, "positions_angstrom": {"Mg": [[6.394, 1.322, 5.635], [2.73, 0.918, 1.511], [3.454, 9.21, 6.522], [9.787, 9.186, 6.077], [0.368, 2.381, 1.059]], "N": [[6.84, 3.49, 9.564], [2.435, 2.895, 0.611], [0.002, 1.901, 5.497], [4.204, 3.781, 8.395], [4.79, 7.776, 5.662], [9.875, 0.237, 7.951], [6.402, 5.871, 9.683], [2.645, 9.383, 8.474], [5.967, 5.126, 6.636], [3.015, 4.209, 3.33], [9.253, 4.592, 0.451], [4.935, 2.991, 5.321], [9.727, 3.281, 2.862], [1.575, 2.076, 8.106], [7.866, 8.128, 8.689], [1.26, 5.578, 1.458]], "O": [[4.006, 2.158, 2.627], [2.572, 2.056, 4.847], [4.129, 9.754, 0.708], [4.607, 4.383, 1.032], [8.531, 5.485, 8.141], [7.409, 0.793, 9.112], [5.973, 5.693, 4.264], [4.997, 8.113, 8.828], [0.939, 5.74, 4.666], [1.665, 9.762, 5.713], [9.814, 7.465, 6.781], [6.387, 0.55, 1.993], [4.818, 0.224, 5.321], [8.304, 6.222, 5.346], [7.774, 10.021, 6.575], [3.085, 7.382, 0.499], [7.843, 1.517, 3.985], [3.403, 5.586, 5.518], [8.812, 2.714, 7.905], [6.305, 8.215, 0.967], [0.256, 6.924, 9.309], [6.265, 2.383, 7.298], [7.964, 3.733, 5.063], [8.872, 9.736, 2.337], [6.926, 9.115, 4.116], [9.875, 8.214, 4.201], [9.075, 6.05, 2.948], [1.115, 0.48, 3.279], [1.596, 4.694, 8.813], [1.099, 8.314, 1.852], [2.791, 6.887, 3.21], [4.655, 8.84, 3.03], [1.069, 0.608, 0.416]], "Si": [[7.524, 0.202, 3.085], [1.369, 0.411, 8.837], [9.13, 7.025, 8.129], [2.52, 3.324, 8.939], [5.365, 4.428, 9.623], [3.618, 8.606, 9.566], [5.309, 8.903, 4.557], [9.575, 6.567, 4.434], [9.776, 4.829, 2.13], [2.099, 7.031, 1.748], [5.153, 3.599, 6.859], [0.649, 5.466, 9.875], [8.985, 2.72, 4.287], [8.174, 9.742, 8.119], [3.437, 3.573, 1.797], [0.046, 1.886, 7.276], [1.385, 1.045, 4.851], [3.769, 2.868, 4.176], [2.502, 5.592, 4.17], [6.403, 7.563, 9.488], [4.96, 6.142, 5.553], [7.121, 5.109, 5.312], [7.837, 4.892, 9.508], [7.339, 2.3, 8.516], [0.235, 9.151, 2.88], [5.399, 9.323, 1.684]]}}, "structure_relaxed_by_dft": {"cubic_cell_side_angstrom": 10.025, "positions_angstrom": {"Mg": [[6.373, 1.297, 5.646], [2.782, 0.955, 1.479], [3.443, 9.201, 6.501], [9.774, 9.198, 6.084], [0.378, 2.378, 1.069]], "N": [[6.852, 3.491, 9.565], [2.446, 2.907, 0.613], [10.011, 1.886, 5.506], [4.209, 3.784, 8.406], [4.808, 7.762, 5.66], [9.874, 0.228, 7.981], [6.407, 5.868, 9.678], [2.654, 9.39, 8.476], [5.966, 5.124, 6.624], [3.011, 4.217, 3.338], [9.259, 4.614, 0.456], [4.921, 2.982, 5.322], [9.726, 3.3, 2.864], [1.567, 2.076, 8.128], [7.857, 8.112, 8.661], [1.266, 5.575, 1.443]], "O": [[4.01, 2.181, 2.624], [2.542, 2.058, 4.817], [4.16, 9.756, 0.691], [4.628, 4.406, 1.049], [8.548, 5.487, 8.148], [7.398, 0.783, 9.096], [5.968, 5.689, 4.253], [4.99, 8.078, 8.82], [0.929, 5.743, 4.668], [1.652, 9.764, 5.735], [9.854, 7.477, 6.799], [6.382, 0.552, 2.002], [4.808, 0.212, 5.306], [8.279, 6.243, 5.34], [7.784, 10.025, 6.574], [3.087, 7.397, 0.511], [7.845, 1.518, 3.981], [3.409, 5.563, 5.516], [8.809, 2.705, 7.912], [6.317, 8.217, 0.961], [0.252, 6.931, 9.316], [6.26, 2.373, 7.298], [7.965, 3.743, 5.052], [8.861, 9.727, 2.326], [6.923, 9.124, 4.113], [9.848, 8.222, 4.218], [9.078, 6.057, 2.947], [1.111, 0.452, 3.3], [1.6, 4.699, 8.8], [1.079, 8.293, 1.861], [2.778, 6.884, 3.214], [4.658, 8.848, 3.031], [1.094, 0.619, 0.423]], "Si": [[7.523, 0.2, 3.088], [1.375, 0.408, 8.845], [9.138, 7.022, 8.12], [2.523, 3.333, 8.941], [5.369, 4.43, 9.629], [3.629, 8.61, 9.555], [5.312, 8.891, 4.565], [9.564, 6.572, 4.441], [9.782, 4.846, 2.127], [2.1, 7.024, 1.75], [5.156, 3.602, 6.853], [0.656, 5.469, 9.862], [8.986, 2.726, 4.29], [8.168, 9.732, 8.114], [3.442, 3.599, 1.798], [0.041, 1.867, 7.291], [1.371, 1.037, 4.86], [3.762, 2.87, 4.178], [2.496, 5.597, 4.18], [6.409, 7.557, 9.485], [4.957, 6.13, 5.534], [7.113, 5.111, 5.291], [7.841, 4.892, 9.505], [7.331, 2.295, 8.511], [0.225, 9.134, 2.89], [5.405, 9.315, 1.686]]}}, "run_times": ["a learned potential's quench at 7 K/ps in LAMMPS, 4 melts to a run, 4 runs (396 to 401 atoms): 4,690 to 5,800 s each on 4 vCPUs (AMD EPYC).", "a learned potential's quench of 6 small cells in LAMMPS (80 atoms): 274 s on 4 vCPUs (AMD EPYC).", "r²SCAN relaxation, 6 runs (78 to 80 atoms): 20 to 36 s each on 16 vCPUs (Intel Xeon).", "r²SCAN single point, 6 runs (78 to 80 atoms): 7 to 15 s each on 16 vCPUs (Intel Xeon).", "HSE06 single point, 6 runs (78 to 80 atoms): 11 to 34 s each on 16 vCPUs (AMD EPYC, Intel Xeon)."]}